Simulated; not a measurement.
{"step": "MoCl5* → MoCl4* + Cl*", "face": "Mo₅Si₃(110)", "method": "r²SCAN+rVV10 single points in two plane-wave PAW programs, our DFT code and VASP 6.6.1 (at 600 eV, mostly on its GW or hard potentials, with real-space projectors and from a rough start in RPBE), on a saddle and the minima on its two sides, as rev-vdW-DF2 made them from a learned potential's path. They share the slab of 54 atoms, the k-mesh and the smearing. Both values are without spin, so that they can be compared. rev-vdW-DF2 found no moment at the saddle, though r²SCAN may have a lower, magnetic state. The minima needn't be the lowest states of the reactants and products, and a star marks what is adsorbed. This tests the programs, and says nothing of the functional's own error.", "bonded": {"before": "Mo to 3 Mo and 3 Si; Cl to 1 Si (×2); Cl to 2 Mo (×2)", "top": "Mo to 3 Mo and 3 Si; Cl to 1 Si (×2); Cl to 2 Mo (×2)", "after": "Mo to 3 Mo and 3 Si; Cl to 1 Si (×2); Cl to 2 Mo (×2)"}, "top_above_the_minimum_before_it_eV": {"our DFT code": 0.133, "VASP": 0.131, "difference": "0.002 eV, 1.5% of their mean size"}, "top_above_the_minimum_after_it_eV": {"our DFT code": 0.307, "VASP": 0.31, "difference": "0.003 eV, 1.0% of their mean size"}, "run_times": ["r²SCAN+rVV10 single point on a slab in our DFT code, with a search for lower electronic states, 3 runs (60 atoms): 66 to 154 s each on 16 vCPUs (AMD EPYC, Intel Xeon)."]}